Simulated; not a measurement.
{"formula": "Sc12Pd6Bi", "space_group": "Im-3", "property": "Bader charges", "method": {"name": "r²SCAN, with Bader's analysis of the density", "program": "our DFT code", "known_error": "In our tests on over 100 crystals, our DFT code's and VASP's mean charges of an element differed by 0.01 e in the median, and by about 0.3 e at most, in perchlorates, where our DFT code's match a calculation with all the electrons."}, "notes": ["A Bader charge is not an oxidation state: in a salt it's usually smaller, and in an alloy it also counts how the atoms share the space.", "Our own script averages the atoms' charges, and gives any maximum of the density on a bond between two like atoms of a non-metal or metalloid to those atoms.", "Electrons between the atoms, as in an electride, count as an atom's unless the density has a maximum there.", "The values leave out spin–orbit coupling."], "structure": {"cell": {"a": 9.326}, "sites": [["Sc", "24g", 0, 0.1857, 0.295], ["Pd", "12e", 0.1425, 0, 0.5], ["Bi", "2a", 0, 0, 0]], "relaxed_in": "r²SCAN", "starting_structure": "a guess, made by putting other elements into a known structure and scaling its cell"}, "values": {"mean_charges_e": {"Sc": 1.23, "Pd": -2.1, "Bi": -2.17}, "mean_basin_volumes_Å3": {"Sc": 15.3, "Pd": 29.8, "Bi": 42.9}, "electrons_outside_the_atoms_per_formula_unit": 0.03}, "ground_state": {"method": "r²SCAN", "program": "our DFT code", "energy_above_hull_meV_per_atom": 76, "magnetic_order": "none"}, "notes_on_the_results": {"notes": ["The density has maxima away from the nuclei, whose 0.03 electrons per formula unit belong to no atom."]}, "run_times": {"this_property": ["Our DFT code, r²SCAN single point with Bader charges (19 atoms, 6×6×6 k-mesh): 51 s on 4 vCPUs (Intel Xeon)."]}}